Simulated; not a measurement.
{"property": "nucleation of a metal on a surface: a small cluster, flat against heaped", "metal": "Mo", "atoms": 2, "substrate": "bare TiC(100)", "series": ["Mo clusters on bare TiC(100), by the number of atoms", "Clusters of 2 atoms on bare TiC(100), by the metal", "Clusters of 2 Mo atoms, by the substrate"], "slab": "The slab was cut from the bulk crystal, with 4 atomic layers. The lowest 2 are held at the bulk's places. Its cell has 104 atoms. ", "method": "Plane-wave PAW DFT, with a dipole correction, a 3×3 k-mesh and 0.15 eV of Gaussian smearing, from which the energies are extrapolated to none. r²SCAN+rVV10 (cutoff 450 eV) chose the structures. RPBE (420 eV) and PBEsol (420 eV) relaxed those again wherever they give a value, with no wider search. All are on r²SCAN+rVV10's lattice. In the DFT code each final energy had a search for lower electronic states with collinear spins, which doesn't try every magnetic order. There is no spin–orbit, zero-point or thermal term, and no vibrations were calculated. The free atom is in each method's lowest state, which needn't be the real atom's.", "search": "The learned potentials PET-MAD-S v1.6.0 and PET-OMat-S v1.0.0 (with D3) and a third one relaxed 350 random, grown and altered starts, and any that split or came within 4.3 Å of its periodic image was dropped. r²SCAN+rVV10 at 450 eV on a 2×2 k-mesh shifted off Γ began to relax 9 of their low structures, and went on with 2, of which 2 had the full settings. A potential also chose some of the relaxations' steps, but every structure here ends on DFT's own forces (at most 0.06 eV/Å, or 0.08 in the other relaxed methods).", "definitions": "A cluster is heaped if an atom sits on top of others, or stands over 1.2 Å above one and clearly further from the slab, so an upright one counts. Any other is called flat, and can be tilted, puckered or even three-dimensional. Either may be a saddle. One under which a bond of the slab has parted counts apart, as reacted. Reactions, alloying and defects weren't searched for. But for their difference, the energies are of the lower of flat and heaped, and a positive binding is a gain.", "known_errors": "This method missed our own marks against measurements. In r²SCAN+rVV10, dimers' binding on metals had a median error of 47% (0.09 eV; always guessing the measured median gives 34%), too strong in 6 of 14, with the right sign in 10 of 11 changes over 0.1 eV. Lone atoms' binding, nearly all on metals, had a median error of 26% (0.53 eV; always guessing the measured median gives 15%), too strong in 21 of 26, with the right sign in 48 of 62 changes over 0.1 eV. Whether the flat cluster of six is the lower gave the observed wetting in 50 of 59 pairs, and wrongly said 'wets' in 9 and 'does not wet' in 0, while guessing that metals alone are wetted gets 50. No nitride, silica or passivated face was among these. A search of twice the effort from another seed, on 25 random pairs of this sort, ended over 0.1 eV lower for 8 of 129 structures and as much higher for 1 (by at most 1.2 eV, or 11% of that one's binding against free atoms). It found 6 forms that the first hadn't, and missed 3. With a denser mesh (and a metal one layer thicker) or a wider sheet, the binding per atom of 12 clusters of four against free atoms moved by at most 0.09 eV (2%). Heaped less flat moved by at most 0.11 eV (10% of its mean size), but for one case whose new search missed the lowest heap, by 2.0 eV.", "energies_eV": {"binding per atom, against lone adatoms": {"r²SCAN+rVV10": 0.38, "RPBE": 0.45, "PBEsol": 0.48}, "binding of the last atom, against a lone adatom": {"r²SCAN+rVV10": 0.76, "RPBE": 0.89, "PBEsol": 0.95}, "energy per atom over the bulk metal": {"r²SCAN+rVV10": 2.31, "RPBE": 2.05, "PBEsol": 2.21}, "binding per atom, against free atoms": {"r²SCAN+rVV10": 3.68, "RPBE": 3.6, "PBEsol": 4.91}}, "agreement_on_the_sign": {"binding per atom, against lone adatoms": "all 3 methods agree"}, "forms_not_found": {"heaped": "Of the heaped structures that r²SCAN+rVV10 followed, 1 became flat."}, "structures_in_r²SCAN+rVV10": {"surface_cell_ang": [[11.02, 0.0], [0.0, 11.02]], "flat": {"shape": "a line", "raised_atoms": 0, "distances_between_neighbours_ang": [2.11], "each_atom's_nearest_in_the_slab_ang": ["C 1.99", "C 1.99"], "heights_over_the_clean_slab's_highest_atom_but_H_ang": [1.99, 1.99], "largest_move_of_a_slab_atom_but_H_ang": 0.1, "bader_charge_e": 0.55, "atoms'_Hirshfeld_moments_muB": [0.0, 0.0], "moment_of_the_cell_muB": 0.0, "work_function_eV": 3.52, "binding_within_the_cluster_lifted_off_and_frozen_eV": 2.49, "binding_of_that_frozen_cluster_to_the_slab_eV": 4.87, "distance_to_its_periodic_image_ang": 9.3, "atoms_from_its_middle_ang": ["Mo 0.58 0.88 0.00", "Mo -0.58 -0.88 0.00"], "nearest_slab_atoms_ang": ["C 0.85 1.27 -1.93", "C -0.85 -1.27 -1.93", "Ti -1.35 0.90 -2.10", "Ti 1.35 -0.90 -2.10", "Ti 0.42 3.44 -2.10", "Ti -0.42 -3.44 -2.10", "Ti 3.01 1.71 -2.10", "Ti -3.01 -1.71 -2.10"]}}, "lone_adatom": {"binding_against_the_free_atom_eV": {"r²SCAN+rVV10": 3.3, "RPBE": 3.16, "PBEsol": 4.44}, "in_r²SCAN+rVV10": {"each_atom's_nearest_in_the_slab_ang": ["C 1.94, C 1.94"], "heights_over_the_clean_slab's_highest_atom_but_H_ang": [1.61], "largest_move_of_a_slab_atom_but_H_ang": 0.33, "bader_charge_e": 0.59, "atoms'_Hirshfeld_moments_muB": [0.0], "moment_of_the_cell_muB": 0.0, "work_function_eV": 3.85}}, "free_atom's_unpaired_electrons": {"r²SCAN+rVV10": 6.0, "RPBE": 6.0, "PBEsol": 6.0}, "bulk_metal_cohesive_energy_eV": {"r²SCAN+rVV10": 5.99, "RPBE": 5.65, "PBEsol": 7.12}, "clean_slab_in_r²SCAN+rVV10": {"work_function_eV": 4.5}, "run_times": ["relaxations with a learned potential, and not DFT, 5 runs (105 to 106 atoms): 1 to 14 s each on one shared H100.", "search for a cluster's structures on the learned potential PET-MAD-S v1.6.0, 2 runs (105 to 106 atoms): 167 to 542 s each on 8 vCPUs (AMD EPYC, Intel Xeon).", "search for a cluster's structures on the learned potential PET-OMat-S v1.0.0, 2 runs (105 to 106 atoms): 164 to 433 s each on 8 vCPUs (AMD EPYC, Intel Xeon).", "r²SCAN+rVV10 points of a first look at a cluster, in the DFT code, 6 runs (105 to 106 atoms): 104 to 441 s each on 16 vCPUs (AMD EPYC, Intel Xeon).", "r²SCAN+rVV10 points of a first look at a cluster (first steps chosen on PET-MAD-S v1.6.0, corrected to them), in the DFT code, 3 runs (105 to 106 atoms): 142 to 309 s each on 16 vCPUs (AMD EPYC, Intel Xeon).", "r²SCAN+rVV10 points of a first look at a cluster (first steps chosen on PET-OMat-S v1.0.0, corrected to them), in the DFT code, 3 runs (106 atoms): 139 to 298 s each on 16 vCPUs (AMD EPYC, Intel Xeon).", "r²SCAN+rVV10 points that relax a cluster, in the DFT code (106 atoms): 1,326 s on 16 vCPUs (Intel Xeon).", "r²SCAN+rVV10 points that relax a cluster, with the search for lower states, in the DFT code, 2 runs (106 atoms): 729 to 1,987 s each on 32 vCPUs (Intel Xeon).", "RPBE points that relax a cluster, with the search for lower states, in the DFT code (106 atoms): 201 s on 32 vCPUs (AMD EPYC).", "PBEsol points that relax a cluster, with the search for lower states, in the DFT code (106 atoms): 167 s on 32 vCPUs (AMD EPYC).", "r²SCAN+rVV10 single points of a cluster lifted off its slab, with the search for lower states, in the DFT code (2 atoms): 168 s on 8 vCPUs (Intel Xeon).", "r²SCAN+rVV10 relaxation of a clean slab (104 atoms): 403 s on 16 vCPUs (AMD EPYC).", "test of whether clusters break a slab's bonds, on the learned potential PET-MAD-S v1.6.0 (108 atoms): 165 s on 4 vCPUs (Intel Xeon).", "test of whether clusters break a slab's bonds, on the learned potential PET-OMat-S v1.0.0 (108 atoms): 112 s on 4 vCPUs (Intel Xeon).", "drawing of a cluster's random starts, 14 runs (105 to 110 atoms): 2 to 3 s each on 4 vCPUs (AMD EPYC).", "r²SCAN+rVV10 points that relax a cluster, with the search for lower states (first steps chosen on PET-MAD-S v1.6.0, corrected to them), in the DFT code (105 atoms): 1,119 s on 32 vCPUs (Intel Xeon).", "RPBE relaxation of a clean slab, 2 runs (104 atoms): 24 to 392 s each on 16 vCPUs (AMD EPYC).", "RPBE points that relax a cluster, with the search for lower states (first steps chosen on PET-MAD-S v1.6.0, corrected to them), in the DFT code (105 atoms): 209 s on 32 vCPUs (Intel Xeon).", "PBEsol relaxation of a clean slab, 2 runs (104 atoms): 23 to 453 s each on 16 vCPUs (AMD EPYC).", "PBEsol points that relax a cluster, with the search for lower states (first steps chosen on PET-MAD-S v1.6.0, corrected to them), in the DFT code (105 atoms): 289 s on 32 vCPUs (Intel Xeon).", "r²SCAN+rVV10 single point of a clean slab, with the search for lower states, in the DFT code (104 atoms): 398 s on 16 vCPUs (AMD EPYC).", "r²SCAN+rVV10 states of a free atom in the DFT code (1 atoms): 25 s on 8 vCPUs (AMD EPYC).", "r²SCAN+rVV10 relaxation of a bulk metal in the DFT code (1 atoms): 9 s on 8 vCPUs (AMD EPYC).", "RPBE single point of a clean slab, with the search for lower states, in the DFT code (104 atoms): 231 s on 16 vCPUs (AMD EPYC).", "RPBE states of a free atom in the DFT code (1 atoms): 9 s on 8 vCPUs (AMD EPYC).", "RPBE relaxation of a bulk metal in the DFT code (1 atoms): 7 s on 8 vCPUs (AMD EPYC).", "PBEsol single point of a clean slab, with the search for lower states, in the DFT code (104 atoms): 243 s on 16 vCPUs (AMD EPYC).", "PBEsol states of a free atom in the DFT code (1 atoms): 10 s on 8 vCPUs (AMD EPYC).", "PBEsol relaxation of a bulk metal in the DFT code (1 atoms): 7 s on 8 vCPUs (AMD EPYC)."]}